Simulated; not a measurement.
{"property": "how strain changes a point defect's energies", "host": "α-Al2O3", "formula": "Al2O3", "defect": "C on a site of O paired with Y on a site of Al", "symbol": "C_O–Y_Al", "method": "Plane-wave PAW DFT in our DFT code, in a supercell of 190 sites with one k-point away from Γ, Gaussian smearing of 0.01 eV and no symmetry, at 0 K and without vibrations, dispersion or spin–orbit coupling. Each charge starts from its own lowest site, structure and spin, which a search of many sites, rebonded shapes and random moves had found in r²SCAN and HSE06, without strain and with an older build. HSE06 relaxed the atoms to 0.005 eV/Å without strain, and to 0.01 at each strain of the series. DD-r²SCAN and r²SCAN each moved the atoms again, without strain. Each method has its own lattice and elastic constants, and its cutoff's middle is 510 eV in HSE06, 570 eV in DD-r²SCAN and 570 eV in r²SCAN. DD-r²SCAN is a dielectric-dependent global hybrid on r²SCAN, whose 32.2% of exact exchange is the inverse of r²SCAN's optical permittivity. G₀W₀ gives only the slope of the host's gap, on r²SCAN's orbitals and lattice and among 4×4×4 k-points. Each relaxed cell was searched for lower electronic states, with an open shell's net spin held. A strained one starts from the unstrained structure and magnetic order, so another form may come lower under strain. Dipoles come from the stress less the perfect supercell's, averaged over the defect's own symmetry. Charged formation energies have Kumagai and Oba's correction, with r²SCAN's static permittivity and its slope in the strain. Their dipoles take the band edge's own slope, in place of the program's estimated offset.", "known_error": "Against measurements, and as a share of their mean size, HSE06 missed the volumes of 12 dopants in Si, Ge, GaAs and diamond by 20% on average, the pressure shifts of 16 levels in Si, Ge, GaAs and InP by 19%, and the traceless dipoles of 6 defects in Si and diamond by 26%, with every clear sign right. Most of those levels' shifts are largely the band's own. No other host was checked, and so no oxide or nitride.", "definitions": "Strain and stress are positive in tension. The conventional cell's a lies along x and its b in the plane of x and y, and tensors are listed as xx, yy, zz, yz, xz and xy. The elastic dipole is minus the formation energy's slope in the strain, with the atoms' chemical potentials fixed. The relaxation volume is that energy's slope in the pressure, where 1 Å³ is 6.24 meV/GPa. It's the crystal's change of volume at a fixed number of sites. An atom's listed neighbours are only its nearest, and may leave out bonds that are over about a tenth longer. A charged defect's values depend on where its electrons go, and have the Fermi level tied to the valence band's top unless they name the conduction band. Where a strain splits either edge, dipoles and slopes take its mean, while the series takes the highest valence state and the lowest conduction one. Under biaxial strain the crystal is a film on the named plane with a free face, and under uniaxial stress a bar along the named direction with free sides, both by linear elasticity. Slopes are for the printed orientation under each equivalent plane or direction. The series takes at each sign the one that lowers the energy most, as if the defect could turn. Each charge is oriented and turned by itself, so the difference of two charges' printed slopes needn't be a level's. The values hold only for the printed form and its copies under the host's symmetry. Any form on an unlike site or along an unlike bond wasn't strained, though it can lie close in energy and have slopes of the other sign.", "notes": ["By the search it can also take the charge -2, +1, +2, +3, +4 and +6, at which it wasn't strained.", "All the methods share a supercell and k-point that needn't have the host's symmetry. Where an unpaired electron has nearly equal orbitals to choose from, that can pick one or turn the dipole."], "host_crystal": {"space_group": "R-3c", "a_b_c_Å": {"HSE06": [4.753, 4.753, 12.98], "DD-r²SCAN": [4.719, 4.719, 12.89], "r²SCAN": [4.759, 4.759, 12.996]}, "volume_per_atom_Å3": {"HSE06": 8.46, "DD-r²SCAN": 8.29, "r²SCAN": 8.5}, "bulk_modulus_GPa": {"HSE06": 258, "DD-r²SCAN": 277, "r²SCAN": 255}, "elastic_constants_in_HSE06_GPa": {"C11": 500, "C12": 166, "C13": 121, "C14": 21, "C24": -21, "C33": 503, "C44": 150, "C56": 21, "C66": 167}, "band_gap_eV": {"HSE06": 8.17, "DD-r²SCAN": 10.51, "r²SCAN": 7.15}, "gap_under_pressure_meV_per_GPa": {"HSE06": 51.3, "DD-r²SCAN": 50.2, "r²SCAN": 49.6, "G₀W₀": 56.8}, "dipole_to_add_per_unit_charge_for_the_conduction_band_in_HSE06_eV": [17.6, 17.6, 5.3, 0.0, 0.0, 0.0]}, "states": [{"charge": 0, "net_spin_μB": 2, "structure_in_HSE06": {"point_group_within_0.04_Å": "1", "in_words": "One Y has 3 O at 2.06 to 2.07 Å, 2 O at 2.27 to 2.33 Å, 1 C at 2.35 Å and 3 Al at 2.92 to 2.97 Å, and lies 0.33 Å from a site of Al, which in the perfect crystal has 6 neighbours at a mean 1.91 Å. One C has 3 Al at 1.93 to 2.10 Å and 1 Y at 2.35 Å, and lies 0.21 Å from a site of O, which in the perfect crystal has 4 neighbours at a mean 1.91 Å. The host's other largest moves are O by 0.38 Å, O by 0.32 Å and O by 0.31 Å. The largest moments, in μB, are 1.19 on C, 0.14 on Y, 0.10 on Al and 0.10 on Al.", "nearest_atoms_Å": ["C -0.37 0.71 -0.86", "Y 0.37 -0.71 0.86", "Al 0.44 2.17 0.11", "Al -2.12 0.59 -1.72", "O 1.26 1.05 1.47", "O 1.42 -2.40 1.40", "O -1.62 -0.85 1.39", "Al 0.30 -0.81 -2.15", "O 1.85 -0.80 -0.86", "O -0.46 -2.05 -0.86", "Al 2.76 -2.17 0.02", "Al -2.10 -2.14 0.01"]}, "Bader_charges_and_volumes_in_HSE06": "Y +2.17 e and 10.9 Å³; C -1.60 e and 14.2 Å³; the perfect host's Al +2.59 e and 3.1 Å³; the perfect host's O -1.72 e and 12.0 Å³", "elastic_dipole_eV": {"HSE06": [32.2, 31.7, 24.0, 3.9, 3.9, 3.5], "DD-r²SCAN": [34.6, 34.2, 25.0, 4.2, 4.2, 3.6], "r²SCAN": [32.4, 31.8, 23.5, 3.8, 3.8, 3.6]}, "relaxation_volume_Å3": {"HSE06": 18.1, "DD-r²SCAN": 18.0, "r²SCAN": 18.2}, "slopes_of_the_formation_energy": {"meV_per_%_of_biaxial_strain": {"(0 0 1)": {"HSE06": -523, "DD-r²SCAN": -568, "r²SCAN": -531}}, "meV_per_%_of_strain_under_uniaxial_stress": {"[1 0 0]": {"HSE06": -180, "DD-r²SCAN": -195, "r²SCAN": -184}, "[0 1 0]": {"HSE06": -152, "DD-r²SCAN": -169, "r²SCAN": -155}, "[1 1 0]": {"HSE06": -219, "DD-r²SCAN": -237, "r²SCAN": -223}}}}, {"charge": -1, "net_spin_μB": 1, "structure_in_HSE06": {"point_group_within_0.04_Å": "1", "in_words": "One Y has 5 O at 2.07 to 2.29 Å, 1 C at 2.20 Å and 4 Al at 2.82 to 2.94 Å, and lies 0.18 Å from a site of Al, which in the perfect crystal has 6 neighbours at a mean 1.91 Å. One C has 3 Al at 1.88 to 1.96 Å and 1 Y at 2.20 Å, and lies 0.18 Å from a site of O, which in the perfect crystal has 4 neighbours at a mean 1.91 Å. The host's other largest moves are O by 0.36 Å. The largest moments, in μB, are 0.58 on C and 0.12 on Y.", "nearest_atoms_Å": ["C -0.36 0.66 -0.81", "Y 0.36 -0.66 0.81", "Al -2.10 0.66 -1.52", "Al 0.37 2.14 0.15", "Al 0.28 -0.75 -2.02", "O 1.24 1.04 1.59", "O -1.61 -0.85 1.52", "O 1.41 -2.35 1.51", "O 1.95 -0.85 -0.77", "O -0.49 -2.10 -0.76", "Al 2.77 -2.17 0.14", "Al -2.10 -2.12 0.13"]}, "Bader_charges_and_volumes_in_HSE06": "Y +2.12 e and 10.9 Å³; C -2.19 e and 14.9 Å³", "elastic_dipole_eV": {"HSE06": [38.9, 38.4, 20.9, 2.9, 2.2, 1.4], "DD-r²SCAN": [41.6, 41.2, 22.1, 3.2, 2.3, 1.4], "r²SCAN": [38.9, 38.5, 20.2, 3.0, 2.1, 1.5]}, "relaxation_volume_Å3": {"HSE06": 20.1, "DD-r²SCAN": 20.0, "r²SCAN": 20.2}, "relaxation_volume_with_the_Fermi_level_at_the_conduction_band_Å3": {"HSE06": 11.9, "DD-r²SCAN": 11.9, "r²SCAN": 12.2}, "slopes_of_the_formation_energy": {"meV_per_%_of_biaxial_strain": {"(0 0 1)": {"HSE06": -673, "DD-r²SCAN": -721, "r²SCAN": -678}}, "meV_per_%_of_strain_under_uniaxial_stress": {"[1 0 0]": {"HSE06": -234, "DD-r²SCAN": -251, "r²SCAN": -236}, "[0 1 0]": {"HSE06": -225, "DD-r²SCAN": -244, "r²SCAN": -228}, "[1 1 0]": {"HSE06": -249, "DD-r²SCAN": -269, "r²SCAN": -253}}}}], "levels": [{"transition": "(0/-1)", "above_the_valence_band_eV": {"HSE06": 3.93, "DD-r²SCAN": 5.16, "r²SCAN": 3.19}, "growth_of_its_distance_from_the_valence_band_meV_per_GPa": {"HSE06": 12, "DD-r²SCAN": 12, "r²SCAN": 12}, "growth_of_its_distance_from_the_conduction_band_meV_per_GPa": {"HSE06": 39, "DD-r²SCAN": 38, "r²SCAN": 37}}], "agreement_of_the_methods": "Each of the defect's volumes and slopes has 3 methods. Of the 13 that aren't close to zero, they agree on every sign, and their range is a median 7% of the largest size. They agree on the order of the charges' volumes. With r²SCAN in VASP at 600 eV, on the same lattice, elastic constants and k-points, the relaxation volume of the charge 0 is 18.4 Å³ against 18.2, which differs by 2% of the host's volume per atom. Its dipole's components change by up to 0.4 eV and its principal values by 0.4, of at most 37.8.", "series_in_HSE06": {"hydrostatic_pressure": {"volume_change_%": [-1.5, 0.0, 1.5], "pressure_GPa": [3.99, 0.0, -3.74], "band_gap_eV": [8.369, 8.17, 7.973], "charge_0": {"change_in_formation_energy_meV": [441, 0, -432], "mean_distance_from_Y_to_its_4_nearest_O_Å": [2.105, 2.113, 2.122], "mean_distance_from_C_to_its_3_nearest_Al_Å": [1.982, 1.993, 2.005]}, "charge_-1": {"change_in_formation_energy_meV": [490, 0, -481], "mean_distance_from_Y_to_its_5_nearest_O_Å": [2.156, 2.165, 2.173], "mean_distance_from_C_to_its_3_nearest_Al_Å": [1.908, 1.917, 1.926]}, "(0/-1)_above_the_valence_band_eV": [3.983, 3.934, 3.886]}, "biaxial_strain_on_(0 0 1)": {"strain_%": [-2.0, -1.0, 0.0, 1.0, 2.0], "stress_GPa": [-13.01, -6.29, 0.0, 5.88, 11.37], "volume_change_per_unit_strain": 1.52, "band_gap_eV": [8.594, 8.408, 8.17, 7.843, 7.519], "rise_of_the_valence_top_beyond_its_mean_slope_meV": [222, 88, 0, -2, -6], "charge_0": {"change_in_formation_energy_meV": [1063, 527, 0, -519, -1030], "mean_distance_from_Y_to_its_4_nearest_O_Å": [2.09, 2.101, 2.113, 2.126, 2.139], "mean_distance_from_C_to_its_3_nearest_Al_Å": [1.971, 1.982, 1.993, 2.005, 2.017]}, "charge_-1": {"change_in_formation_energy_meV": [1145, 591, 0, -666, -1317], "mean_distance_from_Y_to_its_5_nearest_O_Å": [2.141, 2.153, 2.165, 2.177, 2.189], "mean_distance_from_C_to_its_3_nearest_Al_Å": [1.899, 1.908, 1.917, 1.926, 1.936]}, "(0/-1)_above_the_valence_band_eV": [4.017, 3.998, 3.934, 3.788, 3.647]}, "uniaxial_stress_along_[1 0 0]_unless_another_is_named": {"strain_%": [-1.0, 0.0, 1.0], "stress_GPa": [-4.3, 0.0, 4.23], "volume_change_per_unit_strain": 0.53, "band_gap_eV": [8.242, 8.17, 8.053], "rise_of_the_valence_top_beyond_its_mean_slope_meV": [40, 0, 0], "charge_0": {"direction": ["[0 1 0]", null, "[1 1 0]"], "change_in_formation_energy_meV": [151, 0, -220], "mean_distance_from_Y_to_its_4_nearest_O_Å": [2.112, 2.113, 2.118], "mean_distance_from_C_to_its_3_nearest_Al_Å": [1.989, 1.993, 1.999]}, "charge_-1": {"direction": ["[0 1 0]", null, "[1 1 0]"], "change_in_formation_energy_meV": [182, 0, -250], "mean_distance_from_Y_to_its_5_nearest_O_Å": [2.161, 2.165, 2.171], "mean_distance_from_C_to_its_3_nearest_Al_Å": [1.915, 1.917, 1.922]}, "(0/-1)_above_the_valence_band_eV": [3.966, 3.934, 3.904]}}, "run_times": ["HSE06 relaxation and search for lower states of the perfect supercell, in our DFT code (190 atoms): 35 s on one H200.", "HSE06 relaxation and search for lower states, in our DFT code, 2 runs (190 atoms): 27 to 29 s each on one H100.", "HSE06 relaxations and searches for lower states under strain of the perfect supercell, in our DFT code (190 atoms): 43 s on one H100.", "HSE06 relaxations and searches for lower states under strain of the perfect supercell, in our DFT code, 3 runs (190 atoms): 38 to 74 s each on one H200.", "HSE06 relaxations and searches for lower states under strain, in our DFT code, 2 runs (190 atoms): 168 to 169 s each on one H100.", "DD-r²SCAN relaxation and search for lower states of the perfect supercell, in our DFT code (190 atoms): 36 s on one H200.", "DD-r²SCAN relaxation and search for lower states, in our DFT code, 2 runs (190 atoms): 40 to 44 s each on one H100.", "r²SCAN relaxation and search for lower states of the perfect supercell, in our DFT code (190 atoms): 118 s on 8 vCPUs (AMD EPYC).", "r²SCAN relaxation and search for lower states, in our DFT code, 2 runs (190 atoms): 201 to 217 s each on 8 vCPUs (AMD EPYC 9755)."]}